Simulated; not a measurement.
{"formula": "Sr3Al2(SeO3)6", "space_group": "R-3c", "property": "effective masses", "method": {"name": "r²SCAN without spin–orbit coupling or phonons, as the bare bands' conductivity masses, averaged over each edge's carriers at 300 K", "program": "The DFT code and BoltzTraP2 26.3.1", "known_error": "We have no test on bands as narrow as its holes', whose masses depend strongly on the functional, and whose real carriers often hop as small polarons, while in our tests the electrons' masses of 12 semiconductors were 8% off HSE06's."}, "notes": ["A carrier's mass is the harmonic mean over directions.", "The distance to the next band is the least at one k-point, among the states within 0.1 eV of the edge.", "Coordinates of k are in the reciprocal axes of the conventional cell.", "The remaining notes are on the crystal's structure and ground state.", "The gap in r²SCAN is typically 20 to 30% too narrow, by our tests."], "values": {"electron_mass_mₑ": 1.7, "electron_masses_by_direction_mₑ": {"in the ab plane": 1.4, "along c": 2.4}, "electron_density_of_states_mass_mₑ": 1.6, "effective_density_of_conduction_states_at_300_K_per_cm3": 5.2e+19, "conduction_bottom_at": "Γ", "distance_to_the_next_conduction_band_eV": 0.01, "hole_mass_mₑ": 12, "hole_masses_by_direction_mₑ": {"in the ab plane": 9.1, "along c": 31}, "hole_density_of_states_mass_mₑ": 14, "effective_density_of_valence_states_at_300_K_per_cm3": 1.3e+21, "valence_top_at": "zone-boundary point k = (0, 0.5, 1)", "distance_to_the_next_valence_band_eV": 0.0}, "structure": {"cell": {"a": 8.732, "c": 38.166}, "sites": [["Sr", "18e", 0.4131, 0, 0.25], ["Al", "6a", 0, 0, 0.25], ["Al", "6b", 0, 0, 0], ["Se", "36f", 0.0039, 0.2825, 0.6948], ["O", "36f", 0.0239, 0.1833, 0.0308], ["O", "36f", 0.0578, 0.2357, 0.3865], ["O", "36f", 0.092, 0.2061, 0.2208]], "relaxed_in": "r²SCAN", "starting_structure": "a guess, made by putting other elements into another crystal's structure, and relaxing or resizing it with learned potentials"}, "ground_state": {"method": "r²SCAN", "program": "dft", "energy_above_hull_meV_per_atom": 0, "magnetic_order": "none"}, "run_times": {"this_property": ["r²SCAN single point with band energies, 6 runs (58 atoms, 16 k-points): from 15 s (bands at 10 k-points) to 4.3 min (bands at 320 k-points) on 16 vCPUs (AMD EPYC), summing to 8.9 min.", "BoltzTraP2, band interpolation and Boltzmann transport (58 atoms, 14 bands, 124 irreducible k-points): 9 s on 4 vCPUs (AMD EPYC).", "Together these used 2.4 vCPU-hours."]}}